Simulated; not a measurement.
{"formula": "Fr2SiF6", "space_group": "Fm-3m", "property": "Bader charges", "method": {"name": "r²SCAN, with Bader's analysis of the density", "program": "our DFT code", "known_error": "In our tests on over 100 crystals, our DFT code's and VASP's mean charges of an element differed by 0.01 e in the median, and by about 0.3 e at most, in perchlorates, where our DFT code's match a calculation with all the electrons."}, "notes": ["A Bader charge is not an oxidation state: in a salt it's usually smaller, and in an alloy it also counts how the atoms share the space.", "Our own script averages the atoms' charges, and gives any maximum of the density on a bond between two like atoms of a non-metal or metalloid to those atoms.", "The values leave out spin–orbit coupling.", "The remaining notes are on the crystal's structure and ground state.", "Nearly all the compounds of Fr from which the hull is built are copies of like elements' compounds, so a missing competing phase is likelier than usual.", "The gap of a halide in r²SCAN is typically 25 to 35% too narrow, by our tests."], "values": {"mean_charges_e": {"Fr": 0.96, "Si": 3.41, "F": -0.89}, "mean_basin_volumes_Å3": {"Fr": 39.7, "Si": 2.3, "F": 15.1}}, "structure": {"cell": {"a": 9.085}, "sites": [["Fr", "8c", 0.25, 0.25, 0.25], ["Si", "4a", 0, 0, 0], ["F", "24e", 0.1871, 0, 0]], "relaxed_in": "r²SCAN", "starting_structure": "a guess, made by putting other elements into another crystal's structure, with its cell estimated from like compounds, by learned potentials and a fit to DFT's volumes"}, "ground_state": {"method": "r²SCAN", "program": "our DFT code", "energy_above_hull_meV_per_atom": 0, "magnetic_order": "none"}, "notes_on_the_results": {"notes": ["The basins leave out 8% of the cell, where the density is under 0.001 electrons per bohr³."]}, "run_times": {"this_property": ["Our DFT code, r²SCAN single point with Bader charges (9 atoms, 6×6×6 k-mesh): 15 s on 4 vCPUs (Intel Xeon)."]}}